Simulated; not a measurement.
{"series": "Substitutional Bi at the 1/2⟨110⟩ 60° dislocation in fcc elements", "what_changes": "the host", "about": "These values are gathered from the members' own records, and the series may have further members that aren't given here. A pair of members is compared in the methods that have both. The methods disagree on it if two put it in opposite orders, each by more than any stated margin, and it's otherwise too close to tell if one is within that margin. Signs are counted likewise. A percentage is null where the mean size is within the margin. Agreement between methods doesn't show that they're right.", "quantities": [{"quantity": "the binding energy at the best place found, in eV (positive for attraction)", "methods_and_checks": ["Plane-wave PAW DFT, on periodic arrays of dislocations 1 to 4 nm apart. PBEsol relaxed the structures, or RPBE those of Fe, Co and Ni, and the other methods are single points. This kind of calculation narrowly missed its check against measurements. r²SCAN gave 9 of 13 bindings within a factor of 1.5 (median error 18%), while H in Al, N in Fe, O in Ta and Ag in Al were 36 to 70% too weak. Differences between like cases had 13 of 16 signs right, but a median error of 53%, where 50% was allowed. That covers only the hosts Al, Fe, Ni, Cu, Ag, Ta and W."], "members": [{"member": "Al"}, {"member": "Cu"}, {"member": "Rh", "RPBE": 0.9}, {"member": "Ir"}, {"member": "Pt"}, {"member": "Au", "note": "Its record lists doubts."}]}]}